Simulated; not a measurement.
{"material": "P6₃/mmc MoTe₂(0001) on Pnma SrV₂O₆(100)", "family": "junctions of semiconductors and insulators", "design": {"substrate": "SrV2O6", "film": "MoTe2", "fit": 1}, "method": "One abrupt interface between two stoichiometric slabs in vacuum, at 0 K, with the film strained to the substrate. Indices are on the axes of each space group's standard setting. Each crystal was relaxed beforehand in r²SCAN+rVV10 in VASP. The learned potential PET-MAD ranked its faces and endings, and with D3 chose the arrangement, and but for magnetic metals and some other magnets set the film's thinning and inner displacements and each slab's far face, which DFT holds as they are. r²SCAN+rVV10 in our DFT code (PAW, 480 eV, dipole correction) relaxed up to 6 Å on each side of the interface, and the same atoms of each slab alone, for up to three pairs of endings. The values are those of the pair with the highest work of separation less the cost of its two cuts, which is the potential's less what the bare slabs gain in DFT. Band edges are those of the unstrained bulk crystals in HSE06, plus any spin–orbit shift from r²SCAN in VASP, lined up by the atoms' potentials in each slab's middle, and followed to the interface along any field there.", "check_against_measurements": {"summary": "The valence offsets were compared with published measurements on 103 pairs, whatever face was measured, and the conduction offsets on 40, many of them derived from measured gaps. They were 0.91 and 0.93 eV off (root mean square). Half of the valence offsets were within 0.38 eV, but 19 missed by over 1 eV, and the worst by 3.9 eV. Sorted afterwards, those with a face that is said to be made neutral by a partly filled plane, or with a warning of a field, did no better than predicting no change, and those with a gap of over 6 eV were about 1.2 eV off. The work and the dipole are unchecked. About a fifth of the library was added after this comparison: most of its magnets, ordered alloys and semimetals, every crystal of over 24 atoms, and those with Pr, Nd or a noble gas.", "properties": {"valence offset": {"bar": "missed, with a mean error in a change of 0.92 eV, against a bar of 0.35 and 1.76 for predicting no change", "least_change_taken_as_resolved": "0.95 eV"}, "conduction offset": {"bar": "missed, with a mean error in a change of 0.70 eV, against a bar of 0.35 and 1.42 for predicting no change", "least_change_taken_as_resolved": "0.95 eV"}}}, "warnings": ["Only those faces of SrV₂O₆ that have small cells were tried, so it may have one of lower energy.", "Nothing tests how far the two crystals would react in time, or whether this interface could be grown. Other faces, endings or oxygen contents can give very different values."], "caution": "Some of these results are doubtful; see the notes after them.", "substrate": {"formula": "SrV2O6", "space_group": "Pnma", "lattice_lengths_A": [9.663, 3.646, 12.536], "face": "(100)", "cells_in_the_ending": 1, "outer_planes_before_relaxing": "O, VO at 1.8 Å, O at 2.0 Å, SrO at 2.8 Å (the cut goes through a plane of V₂O₃, and leaves it partly filled, with VO)", "on_the_relaxed_bare_face": "each element's outermost atom lies at a depth of 0.0 Å for O, 1.5 Å for V and 2.9 Å for Sr", "hse06_gap_eV": 4.21, "r2scan_rvv10_gap_without_spin_orbit_coupling_eV": 2.97, "spin_orbit_coupling_included": true, "bare_ionisation_energy_eV": 10.02, "bare_electron_affinity_eV": 5.82}, "film": {"formula": "MoTe2", "space_group": "P6_3/mmc", "lattice_lengths_A": [3.546, 3.546, 14.239], "face": "(0001)", "cells_in_the_ending": 1, "outer_planes_before_relaxing": "Te, Mo at 1.8 Å", "on_the_relaxed_bare_face": "each element's outermost atom lies at a depth of 0.0 Å for Te and 1.8 Å for Mo", "note": "The lattice lengths are the unstrained crystal's, and the bare levels the strained film's.", "hse06_gap_eV": 1.21, "r2scan_rvv10_gap_without_spin_orbit_coupling_eV": 0.9, "spin_orbit_coupling_included": true, "bare_ionisation_energy_eV": 5.22, "bare_electron_affinity_eV": 4.01}, "fit": "4 cells of MoTe₂(0001) on 1 of SrV₂O₆(100), with [11-20] along [010], in 45.7 Å² and 120 atoms; the film is strained by +2.8% and +2.1% in the plane and −1.5% along its normal", "values": {"valence_offset_eV": 3.24, "conduction_offset_eV": 0.24, "work_of_separation_J_per_m2": 0.19, "shortest_distance_across_A": 3.05, "interface_dipole_eV": -1.57, "alignment": "staggered (type II), with the lower conduction edge in SrV₂O₆ and the higher valence edge in MoTe₂"}, "standard_errors": {}, "definitions": {"valence_offset_eV": "The film's valence edge less the substrate's.", "conduction_offset_eV": "The film's conduction edge less the substrate's.", "work_of_separation_J_per_m2": "The energy to part the interface into two relaxed slabs, with the film still strained.", "shortest_distance_across_A": "The shortest distance between an atom of the substrate and one of the film.", "interface_dipole_eV": "How far joining raises the film's levels against the substrate's, from where a common vacuum level puts them."}, "search": ["the learned potential PET-MAD, with D3's dispersion, relaxed 32 placings, and has a work of separation of 0.34 J/m² for this one", "SrV₂O₆ ends, before relaxing and in one cell of its face, in O, VO at 1.8 Å, O at 2.0 Å, SrO at 2.8 Å (the cut goes through a plane of V₂O₃, and leaves it partly filled, with VO)", "MoTe₂ ends, before relaxing and in one cell of its face, in Te, Mo at 1.8 Å"], "other_endings": [], "bonding": "shortest distance across 3.05 Å (Te–O, the film's atom first); contacts within 1.17 times their covalent radii and 0.7 Å of both atoms' shortest: none", "structure": {"cell_A": [[3.646, 0.0, 0.0], [0.0, 12.536, 0.0], [0.0, 0.0, 64.0]], "symbols": "O V O O O Sr O O V V O O O Sr O O O V V O O O Sr O O O V V O O O Sr O O O V V O O O Sr O O O V V O O O Sr O O O V V O O O Sr O O O V V O O Sr O O O V O Te Mo Te Te Mo Te Te Mo Te Te Mo Te Te Mo Te Te Mo Te Te Mo Te Te Mo Te Te Mo Te Te Mo Te Te Mo Te Te Mo Te Te Mo Te Te Mo Te Te Mo Te Te Mo Te", "substrate_atoms": 72, "positions_from_the_learned_potential_A": [[2.73, 7.79, 7.53], [2.73, 8.05, 9.08], [2.73, 9.72, 9.37], [0.91, 7.6, 9.5], [2.73, 0.28, 10.14], [0.91, 11.0, 10.47], [2.73, 7.03, 10.96], [2.74, 2.77, 11.16], [0.91, 7.4, 11.42], [2.73, 1.18, 11.53], [0.92, 8.89, 12.01], [0.91, 0.88, 12.06], [2.73, 11.16, 12.3], [2.73, 4.69, 12.78], [0.91, 6.29, 12.74], [2.73, 1.16, 13.61], [0.91, 3.21, 13.71], [2.73, 10.92, 13.93], [0.91, 1.59, 13.97], [2.74, 9.3, 14.26], [0.91, 11.39, 14.26], [2.73, 5.99, 14.93], [0.91, 7.79, 15.2], [0.91, 1.33, 15.62], [2.73, 11.71, 15.81], [2.73, 3.58, 16.03], [0.91, 11.42, 16.3], [2.73, 5.15, 16.4], [0.91, 9.85, 16.67], [0.91, 5.44, 16.89], [2.73, 7.6, 17.08], [2.73, 1.52, 17.5], [0.91, 12.26, 17.77], [2.73, 5.15, 18.45], [0.91, 3.06, 18.5], [2.73, 7.85, 18.73], [0.91, 4.69, 18.8], [2.73, 9.47, 19.03], [0.91, 7.38, 19.08], [2.73, 0.28, 19.76], [0.91, 11.02, 20.04], [0.91, 4.94, 20.45], [2.73, 7.09, 20.65], [2.73, 2.69, 20.86], [0.91, 7.38, 21.13], [2.73, 1.11, 21.24], [0.91, 8.96, 21.5], [0.91, 0.83, 21.72], [2.73, 11.21, 21.91], [2.73, 4.75, 22.33], [0.91, 6.55, 22.6], [2.73, 1.12, 23.28], [0.91, 3.22, 23.27], [2.73, 11.02, 23.56], [0.91, 1.61, 23.59], [2.73, 9.39, 23.85], [0.91, 11.44, 23.94], [2.73, 6.3, 24.89], [0.91, 7.94, 24.67], [0.91, 1.41, 25.24], [2.73, 11.7, 25.52], [2.73, 3.68, 25.48], [0.91, 11.37, 26.02], [2.73, 5.14, 26.13], [0.91, 9.78, 26.37], [0.91, 5.44, 26.66], [2.73, 1.49, 26.99], [0.91, 12.28, 27.43], [2.73, 4.86, 28.06], [0.91, 2.78, 28.25], [0.91, 4.45, 28.44], [0.91, 4.85, 30.0], [0.91, 6.8, 56.47], [2.73, 5.76, 54.71], [0.91, 6.8, 52.94], [2.72, 5.77, 49.57], [0.9, 6.81, 47.8], [2.72, 5.77, 46.03], [0.9, 6.81, 42.57], [2.73, 5.77, 40.8], [0.9, 6.81, 39.03], [2.73, 5.77, 35.67], [0.9, 6.84, 33.93], [2.73, 5.81, 32.17], [2.73, 3.67, 56.47], [0.91, 2.63, 54.71], [2.73, 3.67, 52.94], [0.9, 2.64, 49.57], [2.72, 3.68, 47.8], [0.9, 2.64, 46.03], [2.73, 3.68, 42.57], [0.9, 2.63, 40.8], [2.73, 3.68, 39.03], [0.9, 2.65, 35.64], [2.73, 3.69, 33.88], [0.91, 2.65, 32.12], [0.91, 0.53, 56.47], [2.73, 12.03, 54.71], [0.91, 0.54, 52.94], [2.72, 12.04, 49.57], [0.9, 0.54, 47.8], [2.72, 12.04, 46.03], [0.9, 0.54, 42.57], [2.73, 12.04, 40.8], [0.9, 0.54, 39.03], [2.73, 12.06, 35.65], [0.9, 0.55, 33.88], [2.73, 12.05, 32.11], [2.73, 9.94, 56.47], [0.91, 8.89, 54.71], [2.73, 9.94, 52.94], [0.9, 8.9, 49.57], [2.72, 9.95, 47.8], [0.9, 8.9, 46.03], [2.73, 9.94, 42.57], [0.9, 8.9, 40.8], [2.73, 9.95, 39.03], [0.9, 8.94, 35.67], [2.73, 9.97, 33.89], [0.91, 8.91, 32.14]], "relaxed_positions_A": [[2.73, 7.79, 7.53], [2.73, 8.05, 9.08], [2.73, 9.72, 9.37], [0.91, 7.6, 9.5], [2.73, 0.28, 10.14], [0.91, 11.0, 10.47], [2.73, 7.03, 10.96], [2.74, 2.77, 11.16], [0.91, 7.4, 11.42], [2.73, 1.18, 11.53], [0.92, 8.89, 12.01], [0.91, 0.88, 12.06], [2.73, 11.16, 12.3], [2.73, 4.69, 12.78], [0.91, 6.29, 12.74], [2.73, 1.16, 13.61], [0.91, 3.21, 13.71], [2.73, 10.92, 13.93], [0.91, 1.59, 13.97], [2.74, 9.3, 14.26], [0.91, 11.39, 14.26], [2.73, 5.99, 14.93], [0.91, 7.79, 15.2], [0.91, 1.33, 15.62], [2.73, 11.71, 15.81], [2.73, 3.58, 16.03], [0.91, 11.42, 16.3], [2.73, 5.15, 16.4], [0.91, 9.85, 16.67], [0.91, 5.44, 16.89], [2.73, 7.6, 17.08], [2.73, 1.52, 17.5], [0.91, 12.26, 17.77], [2.73, 5.15, 18.45], [0.91, 3.06, 18.5], [2.73, 7.85, 18.73], [0.91, 4.69, 18.8], [2.73, 9.47, 19.03], [0.91, 7.38, 19.08], [2.73, 0.28, 19.76], [0.91, 11.02, 20.04], [0.91, 4.94, 20.45], [2.73, 7.09, 20.65], [2.73, 2.69, 20.86], [0.91, 7.38, 21.13], [2.73, 1.11, 21.24], [0.91, 8.96, 21.5], [0.91, 0.83, 21.72], [2.73, 11.21, 21.91], [2.73, 4.75, 22.33], [0.91, 6.55, 22.6], [2.73, 1.12, 23.28], [0.91, 3.22, 23.27], [2.73, 10.99, 23.56], [0.91, 1.61, 23.61], [2.73, 9.36, 23.84], [0.91, 11.43, 23.94], [2.73, 6.29, 24.83], [0.91, 7.91, 24.69], [0.91, 1.39, 25.25], [2.73, 11.69, 25.51], [2.73, 3.66, 25.47], [0.91, 11.37, 26.02], [2.73, 5.14, 26.09], [0.91, 9.78, 26.37], [0.91, 5.49, 26.6], [2.73, 1.5, 27.04], [0.91, 12.26, 27.42], [2.73, 4.9, 28.01], [0.91, 2.81, 28.19], [0.91, 4.47, 28.4], [0.91, 4.83, 29.96], [0.91, 6.82, 56.55], [2.73, 5.78, 54.78], [0.91, 6.82, 53.01], [2.73, 5.79, 49.64], [0.9, 6.83, 47.87], [2.73, 5.79, 46.1], [0.9, 6.83, 42.64], [2.73, 5.78, 40.87], [0.91, 6.83, 39.1], [2.73, 5.77, 35.7], [0.91, 6.84, 33.96], [2.73, 5.82, 32.19], [2.73, 3.68, 56.55], [0.91, 2.64, 54.78], [2.73, 3.69, 53.01], [0.9, 2.65, 49.64], [2.73, 3.7, 47.87], [0.9, 2.65, 46.1], [2.73, 3.69, 42.64], [0.91, 2.65, 40.87], [2.73, 3.69, 39.1], [0.91, 2.65, 35.67], [2.73, 3.7, 33.91], [0.91, 2.64, 32.15], [0.91, 0.55, 56.55], [2.73, 12.04, 54.78], [0.91, 0.55, 53.01], [2.73, 12.05, 49.64], [0.9, 0.56, 47.87], [2.73, 12.05, 46.1], [0.9, 0.56, 42.64], [2.73, 12.05, 40.87], [0.91, 0.56, 39.1], [2.73, 12.06, 35.68], [0.91, 0.56, 33.92], [2.73, 12.06, 32.15], [2.73, 9.95, 56.55], [0.91, 8.91, 54.78], [2.73, 9.95, 53.01], [0.9, 8.92, 49.64], [2.73, 9.96, 47.87], [0.9, 8.92, 46.1], [2.73, 9.96, 42.64], [0.91, 8.92, 40.87], [2.73, 9.96, 39.1], [0.91, 8.94, 35.69], [2.73, 9.97, 33.92], [0.91, 8.91, 32.17]], "largest_force_eV_per_A": 0.029}, "notes_on_the_results": {"warnings": ["SrV₂O₆'s bare levels, and so the dipole, are those of its partly filled plane, and may be far from a real surface's. So may the line-up, where the crystals hardly bond."]}, "run_times": ["structure search with the learned potential PET-MAD and D3 (120 atoms): 210 s on 16 vCPUs (AMD EPYC).", "r²SCAN+rVV10 potentials and edges of a bulk crystal in our DFT code, 2 runs (6 to 36 atoms): 4 to 26 s each on 16 vCPUs (AMD EPYC, Intel Xeon).", "HSE06 band edges of a bulk crystal in our DFT code (36 atoms): 17 s on 60 vCPUs (AMD EPYC).", "HSE06 band edges of a bulk crystal in our DFT code (6 atoms): 31 s on 16 vCPUs (Intel Xeon).", "r²SCAN+rVV10 relaxation of a slab in our DFT code, 3 runs (48 to 120 atoms): 59 to 939 s each on 16 vCPUs (Intel Xeon).", "r²SCAN+rVV10 single point of a slab in our DFT code, 3 runs (48 to 120 atoms): 56 to 476 s each on 16 vCPUs (Intel Xeon)."]}